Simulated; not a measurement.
{"formula": "CaNi4Ga", "space_group": "Cmmm", "property": "plasma frequency and Fermi velocity", "method": {"name": "r²SCAN", "program": "The DFT code and BoltzTraP2 26.3.1", "known_error": "In our tests on 28 metals, its plasma frequencies missed the measured ones by 13% in the median and were mostly too high, most of all in the magnets Fe and FeSn, at 1.7 and 2.6 times the measured."}, "notes": ["BoltzTraP2 interpolated the bands from 1041 irreducible k-points. The sums over the Fermi surface are at 300 K, without spin–orbit coupling. The plasma frequency is Drude's, unscreened. All electrons are taken to have one mean free path λ, which isn't calculated. Correlations that make electrons heavier are left out."], "structure": {"cell": {"a": 4.947, "b": 8.537, "c": 3.943}, "sites": [["Ca", "2a", 0, 0, 0], ["Ni", "4f", 0.25, 0.25, 0.5], ["Ni", "4i", 0, 0.3275, 0], ["Ga", "2c", 0.5, 0, 0.5]], "relaxed_in": "r²SCAN", "starting_structure": "a guess, made by putting other elements into another crystal's structure, and relaxing or resizing it with learned potentials"}, "values": {"plasma_frequency_eV": 4.29, "rms_fermi_velocity_1e5_m_per_s": 3.85, "resistivity_times_mean_free_path_1e-16_ohm_m2": 10.8, "lowest_plasma_frequency_eV": 3.82, "highest_plasma_frequency_eV": 4.65, "resistivity_times_mean_free_path_along_best_axis_1e-16_ohm_m2": 8.97, "resistivity_times_mean_free_path_along_worst_axis_1e-16_ohm_m2": 15.0}, "ground_state": {"method": "r²SCAN", "program": "dft", "energy_above_hull_meV_per_atom": 0, "magnetic_order": "none"}, "notes_on_the_results": {"notes": ["The plasma frequency is 4.65 eV along a, 4.37 along c and 3.82 along b, with a root mean square of 4.29. On their own k-mesh, these sums have 0.66 states per eV and atom at the Fermi level.", "The resistivity times λ is 8.97 × 10⁻¹⁶ Ω m² along a, 10.1 along c and 15.0 along b, with a harmonic mean of 10.8."]}, "run_times": {"this_property": ["r²SCAN single point with band energies, 3 runs (6 atoms, 576 k-points): from 16 s (bands at 150 k-points) to 24 s (bands at 320 k-points) on 4 vCPUs (AMD EPYC), summing to 64 s.", "r²SCAN single point with band energies, 2 runs (6 atoms, 576 k-points): 7 s (bands at 392 k-points) and 13 s (bands at 1,041 k-points) on 16 vCPUs (AMD EPYC).", "BoltzTraP2, band interpolation and Boltzmann transport, 3 runs (6 atoms, 5 bands): from 4 s (150 irreducible k-points) to 10 s (1,041 irreducible k-points) on 4 vCPUs (Intel Xeon), summing to 20 s.", "Together these used 11 vCPU-minutes."]}}